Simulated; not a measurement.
{"series": "Tensile strength of the Σ3 (111)[1-10] symmetric tilt boundary in CsCl type crystals", "what_changes": "the crystal", "about": "These values are gathered from the members' own records, and the series may have further members that aren't given here. A pair of members is compared in the methods that have both. The methods disagree on it if two put it in opposite orders, each by more than any stated margin, and it's otherwise too close to tell if one is within that margin. Signs are counted likewise. A percentage is null where the mean size is within the margin. Agreement between methods doesn't show that they're right.", "quantities": [{"quantity": "the ideal tensile strength, in GPa", "methods_and_checks": ["Plane-wave PAW DFT in VASP 6.6.1 (our patched build, which its runs name), at 0 K, without vibrations or spin–orbit coupling. A periodic bicrystal is stretched along its boundaries' normal, with its width held at the bulk's and no shear strain, and its atoms are relaxed at each step. The strength is the highest normal stress on that path. r²SCAN, PBEsol and RPBE each have a path of their own, on their own lattice and with their own random shaking. The cell is too small for a crack or a dislocation to start locally, so this is an ideal strength, far above a real one. In our tests, other shaking and a finer k-mesh changed 15 strengths of six boundaries by a median 2%, but one by over 10% (Cu with Bi), and moved Cu's stresses before the peak by up to 9% of its strength, and Al's by about 5%. Merely rerunning an Ir boundary that rearranges changed its strength by up to 12%. Doubling the cell's narrow side lowered the strength of Mo's Σ5 (310) by 11%, and made the Σ3 (111) of Mo and W give way sooner too, but didn't change that of NiAl's Σ5 (310). A second code, our DFT code, with the unstretched cell's height and shear relaxed, gave seven r²SCAN strengths from 5% lower to 0.5% higher. Ideal strengths of grain boundaries have no lab check, as real ones fail from flaws at far lower stresses."], "members": [{"member": "CoAl"}, {"member": "IrAl", "r²SCAN": 29.2, "PBEsol": 29.8, "RPBE": 25.2}, {"member": "NiAl", "r²SCAN": 25.2, "PBEsol": 24.7, "RPBE": 20.6}, {"member": "RhAl", "r²SCAN": 20.9, "PBEsol": 21.2, "RPBE": 17.4}, {"member": "RuAl", "note": "In r²SCAN, the perfect crystal has another spin state at its highest stress, 0.008 eV below the one that was relaxed, with moments of up to 0.4 μB. Its strength in that state may differ.", "r²SCAN": 28.6, "PBEsol": 29.6, "RPBE": 25.0}]}, {"quantity": "its change from that of the perfect crystal, or of the weaker grain where they differ, in per cent", "methods_and_checks": ["Plane-wave PAW DFT in VASP 6.6.1 (our patched build, which its runs name), at 0 K, without vibrations or spin–orbit coupling. A periodic bicrystal is stretched along its boundaries' normal, with its width held at the bulk's and no shear strain, and its atoms are relaxed at each step. The strength is the highest normal stress on that path. r²SCAN, PBEsol and RPBE each have a path of their own, on their own lattice and with their own random shaking. The cell is too small for a crack or a dislocation to start locally, so this is an ideal strength, far above a real one. In our tests, other shaking and a finer k-mesh changed 15 strengths of six boundaries by a median 2%, but one by over 10% (Cu with Bi), and moved Cu's stresses before the peak by up to 9% of its strength, and Al's by about 5%. Merely rerunning an Ir boundary that rearranges changed its strength by up to 12%. Doubling the cell's narrow side lowered the strength of Mo's Σ5 (310) by 11%, and made the Σ3 (111) of Mo and W give way sooner too, but didn't change that of NiAl's Σ5 (310). A second code, our DFT code, with the unstretched cell's height and shear relaxed, gave seven r²SCAN strengths from 5% lower to 0.5% higher. Ideal strengths of grain boundaries have no lab check, as real ones fail from flaws at far lower stresses."], "members": [{"member": "CoAl"}, {"member": "IrAl", "r²SCAN": -20.4, "PBEsol": -16.5, "RPBE": -18.0}, {"member": "NiAl", "r²SCAN": -15.7, "PBEsol": -11.6, "RPBE": -12.5}, {"member": "RhAl", "r²SCAN": -33.0, "PBEsol": -30.1, "RPBE": -32.0}, {"member": "RuAl", "note": "In r²SCAN, the perfect crystal has another spin state at its highest stress, 0.008 eV below the one that was relaxed, with moments of up to 0.4 μB. Its strength in that state may differ.", "r²SCAN": -14.1, "PBEsol": -10.0, "RPBE": -11.3}]}]}